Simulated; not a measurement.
{"title": "Diffusion of Ga through Nb₄N₃, as an interstitial", "series": ["Ga in conducting nitrides, between the sites", "Guests in Nb₄N₃, between the sites"], "method": "Plane-wave PAW DFT in our DFT code, in a neutral periodic cell of the ideal crystal, of fixed size, at 0 K, with no zero-point energy or spin–orbit coupling. The learned potentials PET-MAD-S 1.6 and PET-OMat-S 1.0 proposed starting structures, and give none of the values. r²SCAN relaxed them with quicker settings: a 2×2×2 k-mesh, a smearing of 0.2 eV, coarser grids, larger cores for a host's late metals, and plane waves that fade out around 390 eV. r²SCAN's energies are single points at those structures, on a 6×6×6 mesh (interpolated from a coarser one) with that cutoff at 510 eV and a search for lower electronic and magnetic states, and are extrapolated from a smearing of 0.1 eV to none. PBEsol, RPBE and optB86b-vdW gave single points on the coarse mesh, with spin only where r²SCAN has moments and with those structures stretched to each one's own lattice, and take r²SCAN's correction for the mesh.", "search": "As the barrier was high, each potential first led a narrow search of its own. Since a low form had been set aside, a wider search let a displaced atom go about 6.1 Å from the guest, in place of 4.7. That one is kept, and with the quicker settings its highest saddle lay 0.34 eV lower in r²SCAN. In it the potential found 30 forms and tried 136 paths between them. Over all the searches, r²SCAN made 87 relaxations, screened the saddles that could matter by single points, and made 41 climbing-image elastic bands, from bent starts. No saddle's vibrations were calculated. The search lets the guest push out a host atom that stays near, but adds no other defect to the ideal crystal. This is diffusion through the perfect lattice, while in a real film grain boundaries are often much faster.", "definitions": "The migration barrier is the highest saddle of the lowest path found on which the guest can travel without end, over the defect's lowest form. The highest saddle over the guest's own element is the solution energy plus the barrier. The guest comes from orthorhombic (α) Ga. A relaxation volume is by how much the defect would swell the crystal at a fixed shape (which the bulk modulus also assumes), and directions are on the conventional cell's three axes.", "known_errors": "Interstitials' barriers in compounds haven't been checked against measurements. In tests, a final mesh 1.6 times as dense moved 9 barriers by 0.01 eV on average (0.4% of their size, and 0.03 eV at most), and 21 vacancies' formation energies by 0.03 eV on average (1.4% of their size, and 0.13 eV at most). Cells of twice the size moved 14 barriers by 0.09 eV on average (3.0% of their size, and 0.39 eV at most), and 12 vacancies' formation energies by 0.07 eV on average (2.3% of their size, and 0.29 eV at most). VASP in our DFT code's place moved 7 barriers by 0.01 eV on average (0.3% of their size, and 0.02 eV at most), and 4 vacancies' formation energies by 0.01 eV on average (0.3% of their size, and 0.02 eV at most). The search can miss a lower path or form. Of 53 routes that a test searched again, twice as hard and with other potentials, 4 ended with a saddle or a resting form over 0.1 eV lower, and 2 with one that much higher, by up to 23% of the barrier. ", "host": {"name": "Nb₄N₃", "structure": "Nb₄N₃ type, which is rock salt with ordered vacancies on a quarter of the nitrogen sites", "space_group": "I4/mmm (139)", "r²SCAN lattice constants, Å": [4.396, 4.396, 8.615], "r²SCAN bulk modulus, GPa": 299, "supercell": "112 sites, at least 12.31 Å from their images", "formation energy, eV per atom": {"r²SCAN": -1.13, "PBEsol": -1.17, "RPBE": -0.84, "optB86b-vdW": -1.16}, "r²SCAN mean Bader charges, e": {"Nb": 1.36, "N": -1.82}, "r²SCAN chemical potentials, in eV from the pure elements'": {"Nb-rich (where N vacancies cost nothing)": {"Nb": -0.1, "N": -2.51}, "N-rich (where Nb vacancies cost nothing)": {"Nb": -1.73, "N": -0.34}}}, "values": {"migration barrier, eV": {"r²SCAN": 3.45, "PBEsol": 3.82, "RPBE": 3.41, "optB86b-vdW": 3.67}, "solution energy, eV": {"r²SCAN": 3.89, "PBEsol": 3.56, "RPBE": 3.8, "optB86b-vdW": 3.57}, "highest saddle over the guest's own element, eV": {"r²SCAN": 7.34, "PBEsol": 7.38, "RPBE": 7.21, "optB86b-vdW": 7.25}, "directions": "That barrier is for travel within the (0 0 1) plane or any equivalent.", "migration barrier in all three dimensions (an upper bound), eV": {"r²SCAN": 4.56, "PBEsol": 5.03, "RPBE": 4.54, "optB86b-vdW": 4.8}, "agreement": "r²SCAN, PBEsol, RPBE and optB86b-vdW put the migration barrier from 3.41 to 3.82 eV, a spread of 12% of r²SCAN's value."}, "rates": {"about": "Each is log₁₀ of a rate in s⁻¹, as ν exp(−E/kT) with that functional's energy. ν is 4.4 THz, the frequency in a sine-shaped well of the limiting hop's r²SCAN height, length and mass. That leaves out the entropy and the number of equivalent hops, which can add two or more decades, and an error of 0.1 eV is 0.75 decades at 400 °C.", "one interstitial's passages over the highest saddle": {"100 °C": {"r²SCAN": -34.0, "PBEsol": -39.0, "RPBE": -33.4, "optB86b-vdW": -37.0}, "400 °C": {"r²SCAN": -13.2, "PBEsol": -16.0, "RPBE": -12.9, "optB86b-vdW": -14.9}, "800 °C": {"r²SCAN": -3.6, "PBEsol": -5.3, "RPBE": -3.4, "optB86b-vdW": -4.6}}}, "the lowest form, in r²SCAN": {"form": "The guest lies off the sites, 2.08 Å from the nearest.", "guest's nearest atoms' distances, Å": {"Nb": [2.37, 2.37, 2.41, 2.41, 2.41, 2.41]}, "guest's Bader charge, e": -0.85, "guest's Bader volume, Å³": 14.5, "guest's moment, μB": 0.0, "relaxation volume, Å³": 14.0, "atoms around the guest (x y z from it, Å)": "Nb -0.01 -0.01 -2.37; Nb 0.00 0.01 2.37; Nb 2.41 0.00 0.00; Nb 0.00 2.41 0.00; Nb 0.00 -2.41 0.00; Nb -2.41 0.00 0.00; N 2.22 0.00 2.17; N 0.00 2.22 -2.17; N 2.22 0.00 -2.17; N 0.00 2.22 2.17; N -2.22 0.00 2.17; N 0.00 -2.22 2.17; N 0.00 -2.22 -2.17; N -2.22 0.00 -2.17; N 2.21 2.21 0.00; N 2.21 -2.21 0.00; N -2.21 2.21 0.00; N -2.21 -2.21 0.00"}, "the highest saddle, in r²SCAN": {"on a hop in which": "the guest moves 2.97 Å", "guest's nearest atoms' distances, Å": {"Nb": [2.24, 2.24, 2.56, 2.6, 2.62, 2.66], "N": [2.76, 2.79, 2.82, 2.82]}, "guest's Bader charge, e": -0.67, "guest's Bader volume, Å³": 14.5, "guest's moment, μB": 0.0, "relaxation volume, Å³": 18.2, "atoms around the guest (x y z from it, Å)": "Nb -1.63 -0.04 1.53; Nb 1.69 -0.01 -1.47; Nb -1.02 -2.13 -0.99; Nb -1.01 2.16 -1.03; Nb 1.13 2.11 1.06; Nb 1.12 -2.16 1.08; N -1.12 2.21 1.23; N 1.27 2.23 -1.10; N 1.26 -2.27 -1.09; N -1.13 -2.26 1.27; Nb -1.01 0.01 -3.04; Nb -3.17 -0.02 -0.97; Nb 1.12 -0.03 3.21"}, "path": {"about": "Energies here are r²SCAN's with the quicker settings, over form A, which is the lowest with the final ones. These hops can be repeated without end, and each round advances the guest by 4.4 Å along [0 1 0] on average.", "forms": {"A": {"energy, eV": 0.0, "form": "The guest lies off the sites, 2.08 Å from the nearest."}, "B": {"energy, eV": 1.04, "form": "The guest lies off the sites, 2.06 Å from the nearest. Empty or shared site: N (3.0 Å from the guest). An atom of N (5.3 Å from the guest) lies off the sites, 2.14 Å from an atom of Nb."}, "C": {"energy, eV": 1.91, "form": "The guest is on a site of N, 0.09 Å from its centre. An atom of N (3.1 Å from the guest) lies off the sites, 2.14 Å from an atom of Nb."}}, "hops": [{"from": "A", "to": "B", "in which": "an atom of N moves 3.08 Å", "top, eV": 3.22}, {"from": "B", "to": "C", "in which": "the guest moves 2.97 Å", "top, eV": 3.54}, {"from": "C", "to": "B", "in which": "the guest moves 2.97 Å", "top, eV": 3.54}, {"from": "B", "to": "A", "in which": "an atom of N moves 3.08 Å", "top, eV": 3.22}]}, "run_times": ["r²SCAN relaxation of the perfect supercell, in our DFT code (112 atoms): 61 s on 16 vCPUs (AMD EPYC).", "r²SCAN single points at the full cutoff, on the fine mesh with a search for lower electronic states, and on the coarse mesh, in our DFT code (112 atoms): 877 s on 16 vCPUs (AMD EPYC).", "single points in PBEsol, RPBE, optB86b-vdW, in our DFT code (112 atoms): 143 s on 8 vCPUs (AMD EPYC).", "relaxations of a reference crystal or molecule in each functional, in our DFT code, 8 runs (1 to 8 atoms): 7 to 106 s each on 8 vCPUs (AMD EPYC).", "a search for forms and paths with the learned potential PET-OMat-S 1.0, which only proposes structures, 2 runs (113 atoms): 1,031 to 1,447 s each on 8 vCPUs (AMD EPYC, Intel Xeon).", "a stretch of the search for the lowest path, which is many r²SCAN relaxations and elastic bands, in our DFT code, 3 runs (113 atoms): 312 to 591 s each on one H100.", "a search for forms and paths with the learned potential PET-MAD-S 1.6, which only proposes structures (113 atoms): 6,819 s on 8 vCPUs (AMD EPYC).", "r²SCAN single points at the full cutoff, on the fine mesh with a search for lower electronic states, and on the coarse mesh, in our DFT code, 3 runs (113 atoms): 42 to 54 s each on one H100.", "single points in PBEsol, RPBE, optB86b-vdW, in our DFT code (113 atoms): 25 s on one H100."]}